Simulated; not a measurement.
{"material": "Pm-3m Na₃OCl(110) on P4₂/nmc ZrO₂(100)", "family": "junctions of semiconductors and insulators", "design": {"substrate": "ZrO2 P4_2/nmc", "film": "Na3OCl", "fit": 1}, "method": "One abrupt interface between two stoichiometric slabs in vacuum, at 0 K, with the film strained to the substrate. Indices are on the axes of each space group's standard setting. Each crystal was relaxed beforehand in r²SCAN+rVV10 in VASP. The learned potential PET-MAD ranked its faces and endings, and with D3 chose the arrangement, and but for magnetic metals and some other magnets set the film's thinning and inner displacements and each slab's far face, which DFT holds as they are. r²SCAN+rVV10 in our DFT code (PAW, 480 eV, dipole correction) relaxed up to 6 Å on each side of the interface, and the same atoms of each slab alone, for up to three pairs of endings. The values are those of the pair with the highest work of separation less the cost of its two cuts, which is the potential's less what the bare slabs gain in DFT. Band edges are those of the unstrained bulk crystals in HSE06, plus any spin–orbit shift from r²SCAN in VASP, lined up by the atoms' potentials in each slab's middle, and followed to the interface along any field there.", "check_against_measurements": {"summary": "The valence offsets were compared with published measurements on 103 pairs, whatever face was measured, and the conduction offsets on 40, many of them derived from measured gaps. They were 0.91 and 0.93 eV off (root mean square). Half of the valence offsets were within 0.38 eV, but 19 missed by over 1 eV, and the worst by 3.9 eV. Sorted afterwards, those with a face that is said to be made neutral by a partly filled plane, or with a warning of a field, did no better than predicting no change, and those with a gap of over 6 eV were about 1.2 eV off. The work and the dipole are unchecked. About a fifth of the library was added after this comparison: most of its magnets, ordered alloys and semimetals, every crystal of over 24 atoms, and those with Pr, Nd or a noble gas.", "properties": {"valence offset": {"bar": "missed, with a mean error in a change of 0.92 eV, against a bar of 0.35 and 1.76 for predicting no change", "least_change_taken_as_resolved": "0.95 eV"}, "conduction offset": {"bar": "missed, with a mean error in a change of 0.70 eV, against a bar of 0.35 and 1.42 for predicting no change", "least_change_taken_as_resolved": "0.95 eV"}}}, "warnings": ["Nothing tests how far the two crystals would react in time, or whether this interface could be grown. Other faces, endings or oxygen contents can give very different values."], "caution": "Some of these results are doubtful; see the notes after them.", "substrate": {"formula": "ZrO2", "space_group": "P4_2/nmc", "lattice_lengths_A": [3.596, 3.596, 5.201], "face": "(100)", "cells_in_the_ending": 1, "outer_planes_before_relaxing": "ZrO₂, ZrO₂ at 1.8 Å", "on_the_relaxed_bare_face": "each element's outermost atom lies at a depth of 0.0 Å for O and 0.3 Å for Zr", "hse06_gap_eV": 5.69, "r2scan_rvv10_gap_without_spin_orbit_coupling_eV": 4.58, "spin_orbit_coupling_included": true, "bare_ionisation_energy_eV": 7.11, "bare_electron_affinity_eV": 1.42}, "film": {"formula": "Na3OCl", "space_group": "Pm-3m", "lattice_lengths_A": [4.433, 4.433, 4.433], "face": "(110)", "cells_in_the_ending": 1, "outer_planes_before_relaxing": "Na, NaOCl at 1.6 Å (the cut goes through a plane of Na₂, and leaves it partly filled, with Na)", "on_the_relaxed_bare_face": "each element's outermost atom lies at a depth of 0.0 Å for Na, 1.0 Å for O and 1.0 Å for Cl", "note": "The lattice lengths are the unstrained crystal's, and the bare levels the strained film's.", "hse06_gap_eV": 3.66, "r2scan_rvv10_gap_without_spin_orbit_coupling_eV": 2.75, "spin_orbit_coupling_included": false, "bare_ionisation_energy_eV": 3.78, "bare_electron_affinity_eV": 0.12}, "fit": "2 cells of Na₃OCl(110) on 3 of ZrO₂(100), with [1-10] along [011], in 56.1 Å² and 159 atoms; the film is strained by +1.6% and −0.7% in the plane and −0.3% along its normal", "values": {"valence_offset_eV": -0.26, "conduction_offset_eV": -2.29, "work_of_separation_J_per_m2": 1.68, "shortest_distance_across_A": 2.08, "interface_dipole_eV": -3.59, "alignment": "staggered (type II), with the lower conduction edge in Na₃OCl and the higher valence edge in ZrO₂"}, "standard_errors": {}, "definitions": {"valence_offset_eV": "The film's valence edge less the substrate's.", "conduction_offset_eV": "The film's conduction edge less the substrate's.", "work_of_separation_J_per_m2": "The energy to part the interface into two relaxed slabs, with the film still strained.", "shortest_distance_across_A": "The shortest distance between an atom of the substrate and one of the film.", "interface_dipole_eV": "How far joining raises the film's levels against the substrate's, from where a common vacuum level puts them."}, "search": ["the learned potential PET-MAD, with D3's dispersion, relaxed 32 placings, and has a work of separation of 1.83 J/m² for this one", "ZrO₂ ends, before relaxing and in one cell of its face, in ZrO₂, ZrO₂ at 1.8 Å", "Na₃OCl ends, before relaxing and in one cell of its face, in Na, NaOCl at 1.6 Å (the cut goes through a plane of Na₂, and leaves it partly filled, with Na)"], "other_endings": [], "bonding": "shortest distance across 2.08 Å (O–Zr, the film's atom first); contacts within 1.17 times their covalent radii and 0.7 Å of both atoms' shortest: O–Zr 3.6 per nm² at 2.08–2.21 Å, Na–O 12.5 per nm² at 2.09–2.44 Å, Cl–Zr 1.8 per nm² at 3.13 Å", "structure": {"cell_A": [[3.596, 5.201, 0.0], [-7.192, 5.201, 0.0], [0.0, 0.0, 50.4]], "symbols": "Zr O O Zr O O Zr O O Zr O O Zr O O Zr O O Zr O O Zr O O Zr O O Zr O O Zr O O Zr O O Zr O O Zr O O Zr O O Zr O O Zr O O Zr O O Zr O O Zr O O Zr O O Zr O O Zr O O Zr O O Zr O O Zr O O Zr O O Zr O O Zr O O Zr O O Zr O O Zr O O Zr O O Na Na O Cl Na Na Na O Cl Na Na Na O Cl Na Na Na O Cl Na Na Na O Cl Na Na Na O Cl Na Na Na O Cl Na Na Na O Cl Na Na Na O Cl Na Na Na O Cl Na Na Na O Cl Na Na Na O Cl Na", "substrate_atoms": 99, "positions_from_the_learned_potential_A": [[-3.6, 7.31, 6.94], [-1.8, 6.18, 6.6], [-1.8, 8.63, 6.66], [-1.8, 4.76, 8.21], [-3.59, 5.95, 8.46], [-3.6, 8.59, 8.5], [-3.59, 7.75, 10.43], [-1.8, 6.8, 10.43], [-5.4, 4.19, 10.27], [-1.8, 5.2, 12.11], [-3.6, 6.24, 12.11], [-3.6, 8.84, 12.11], [-3.6, 7.8, 13.91], [-1.8, 6.76, 13.91], [-5.39, 4.16, 13.91], [-1.8, 5.2, 15.71], [-3.6, 6.24, 15.71], [-3.6, 8.84, 15.71], [-3.6, 7.8, 17.51], [-1.8, 6.76, 17.51], [-5.39, 4.16, 17.51], [-1.8, 5.2, 19.31], [-3.6, 6.24, 19.31], [-3.6, 8.84, 19.31], [-3.61, 7.84, 21.07], [-1.85, 6.76, 21.16], [-5.5, 4.21, 21.08], [-1.78, 5.12, 22.99], [-3.63, 6.15, 23.17], [-3.58, 8.78, 22.91], [-3.53, 7.53, 24.72], [-1.6, 6.47, 24.71], [-1.76, 8.98, 24.66], [-0.0, 2.11, 6.94], [-5.39, 6.18, 6.6], [1.8, 3.43, 6.66], [-5.39, 4.76, 8.21], [0.0, 0.75, 8.46], [-0.0, 3.39, 8.5], [0.0, 2.55, 10.43], [-5.39, 6.8, 10.43], [1.8, 4.19, 10.27], [-5.39, 5.2, 12.11], [0.0, 1.04, 12.11], [0.0, 3.64, 12.11], [0.0, 2.6, 13.91], [-5.39, 6.76, 13.91], [1.8, 4.16, 13.91], [-5.39, 5.2, 15.71], [0.0, 1.04, 15.71], [0.0, 3.64, 15.71], [0.0, 2.6, 17.51], [-5.39, 6.76, 17.51], [1.8, 4.16, 17.51], [-5.39, 5.2, 19.31], [0.0, 1.04, 19.31], [0.0, 3.64, 19.31], [-0.0, 2.6, 21.11], [-5.36, 6.78, 21.17], [1.78, 4.2, 21.15], [-5.5, 5.13, 22.99], [-0.09, 0.99, 22.79], [0.06, 3.65, 23.07], [-0.14, 2.56, 24.78], [-5.64, 6.59, 24.74], [2.14, 3.87, 24.9], [-0.0, 7.31, 6.94], [1.8, 6.18, 6.6], [-1.8, 3.43, 6.66], [1.8, 4.76, 8.21], [0.0, 5.95, 8.46], [-3.6, 3.39, 8.5], [0.0, 7.75, 10.43], [-1.8, 1.6, 10.43], [-1.8, 4.19, 10.27], [1.8, 5.2, 12.11], [0.0, 6.24, 12.11], [-3.6, 3.64, 12.11], [-3.6, 2.6, 13.91], [-1.8, 1.56, 13.91], [-1.8, 4.16, 13.91], [1.8, 5.2, 15.71], [0.0, 6.24, 15.71], [-3.6, 3.64, 15.71], [-3.6, 2.6, 17.51], [-1.8, 1.56, 17.51], [-1.8, 4.16, 17.51], [1.8, 5.2, 19.31], [0.0, 6.24, 19.31], [-3.6, 3.64, 19.31], [-0.0, 7.72, 21.0], [-1.79, 1.66, 20.88], [-1.64, 4.21, 21.13], [1.9, 4.96, 23.15], [0.1, 6.23, 22.8], [-3.64, 3.68, 22.69], [-0.01, 7.71, 24.31], [-1.83, 1.36, 24.74], [-2.03, 3.88, 24.63], [0.77, 5.03, 43.8], [-3.35, 2.97, 42.94], [-1.76, 1.39, 42.78], [-1.74, 5.33, 42.77], [-0.72, 2.9, 41.45], [1.14, 5.57, 40.95], [-1.73, 5.32, 39.68], [0.09, 4.06, 39.69], [-3.49, 2.75, 39.59], [0.98, 5.34, 38.1], [-0.82, 2.74, 38.1], [-3.51, 2.74, 36.53], [-1.72, 1.44, 36.53], [-1.72, 5.34, 36.53], [-0.82, 2.74, 34.97], [0.98, 5.34, 34.97], [-1.72, 5.34, 33.41], [0.08, 4.04, 33.41], [-3.51, 2.74, 33.41], [0.98, 5.34, 31.84], [-0.82, 2.74, 31.84], [-3.51, 2.75, 30.27], [-1.76, 1.42, 30.32], [-1.74, 5.33, 30.17], [-1.02, 2.44, 28.43], [0.79, 5.2, 29.02], [-1.91, 5.11, 26.44], [-0.12, 3.44, 26.65], [0.02, 7.68, 27.42], [1.11, 5.27, 26.24], [-2.83, 7.63, 43.8], [0.25, 0.37, 42.94], [-5.35, 3.99, 42.78], [1.86, 2.73, 42.77], [-4.32, 5.5, 41.45], [-2.45, 8.17, 40.95], [1.86, 2.72, 39.68], [-3.5, 6.66, 39.69], [-7.08, 5.35, 39.59], [-2.62, 7.94, 38.1], [-4.41, 5.34, 38.1], [0.08, 0.14, 36.53], [-5.31, 4.04, 36.53], [1.88, 2.74, 36.53], [-4.41, 5.34, 34.97], [-2.62, 7.94, 34.97], [1.88, 2.74, 33.41], [-3.51, 6.64, 33.41], [0.08, 0.14, 33.41], [-2.62, 7.94, 31.84], [-4.41, 5.34, 31.84], [0.1, 0.16, 30.32], [-5.28, 4.07, 30.25], [1.81, 2.71, 30.14], [-4.22, 5.51, 28.87], [-2.47, 8.02, 28.44], [1.92, 2.84, 27.14], [-3.57, 6.77, 26.75], [3.39, 5.14, 27.71], [-5.15, 5.14, 26.26]], "relaxed_positions_A": [[-3.6, 7.31, 6.94], [-1.8, 6.18, 6.6], [-1.8, 8.63, 6.66], [-1.8, 4.76, 8.21], [-3.59, 5.95, 8.46], [-3.6, 8.59, 8.5], [-3.59, 7.75, 10.43], [-1.8, 6.8, 10.43], [-5.4, 4.19, 10.27], [-1.8, 5.2, 12.11], [-3.6, 6.24, 12.11], [-3.6, 8.84, 12.11], [-3.6, 7.8, 13.91], [-1.8, 6.76, 13.91], [-5.39, 4.16, 13.91], [-1.8, 5.2, 15.71], [-3.6, 6.24, 15.71], [-3.6, 8.84, 15.71], [-3.6, 7.8, 17.51], [-1.8, 6.76, 17.51], [-5.39, 4.16, 17.51], [-1.8, 5.2, 19.31], [-3.6, 6.24, 19.31], [-3.6, 8.84, 19.31], [-3.61, 7.84, 21.07], [-1.85, 6.75, 21.16], [-5.51, 4.2, 21.09], [-1.78, 5.12, 22.99], [-3.62, 6.16, 23.17], [-3.58, 8.78, 22.92], [-3.53, 7.54, 24.71], [-1.59, 6.47, 24.72], [-1.75, 8.99, 24.66], [-0.0, 2.11, 6.94], [-5.39, 6.18, 6.6], [1.8, 3.43, 6.66], [-5.39, 4.76, 8.21], [0.0, 0.75, 8.46], [-0.0, 3.39, 8.5], [0.0, 2.55, 10.43], [-5.39, 6.8, 10.43], [1.8, 4.19, 10.27], [-5.39, 5.2, 12.11], [0.0, 1.04, 12.11], [0.0, 3.64, 12.11], [0.0, 2.6, 13.91], [-5.39, 6.76, 13.91], [1.8, 4.16, 13.91], [-5.39, 5.2, 15.71], [0.0, 1.04, 15.71], [0.0, 3.64, 15.71], [0.0, 2.6, 17.51], [-5.39, 6.76, 17.51], [1.8, 4.16, 17.51], [-5.39, 5.2, 19.31], [0.0, 1.04, 19.31], [0.0, 3.64, 19.31], [-0.0, 2.6, 21.11], [-5.36, 6.77, 21.19], [1.78, 4.19, 21.15], [-5.5, 5.13, 22.97], [-0.1, 1.0, 22.81], [0.07, 3.65, 23.09], [-0.16, 2.54, 24.78], [-5.62, 6.61, 24.75], [2.17, 3.89, 24.93], [-0.0, 7.31, 6.94], [1.8, 6.18, 6.6], [-1.8, 3.43, 6.66], [1.8, 4.76, 8.21], [0.0, 5.95, 8.46], [-3.6, 3.39, 8.5], [0.0, 7.75, 10.43], [-1.8, 1.6, 10.43], [-1.8, 4.19, 10.27], [1.8, 5.2, 12.11], [0.0, 6.24, 12.11], [-3.6, 3.64, 12.11], [-3.6, 2.6, 13.91], [-1.8, 1.56, 13.91], [-1.8, 4.16, 13.91], [1.8, 5.2, 15.71], [0.0, 6.24, 15.71], [-3.6, 3.64, 15.71], [-3.6, 2.6, 17.51], [-1.8, 1.56, 17.51], [-1.8, 4.16, 17.51], [1.8, 5.2, 19.31], [0.0, 6.24, 19.31], [-3.6, 3.64, 19.31], [-0.0, 7.71, 21.0], [-1.79, 1.65, 20.89], [-1.64, 4.2, 21.13], [1.9, 4.95, 23.16], [0.1, 6.23, 22.79], [-3.64, 3.69, 22.69], [-0.01, 7.72, 24.3], [-1.84, 1.35, 24.75], [-2.03, 3.88, 24.63], [0.76, 5.02, 43.85], [-3.36, 2.96, 42.99], [-1.77, 1.38, 42.83], [-1.75, 5.32, 42.82], [-0.73, 2.88, 41.5], [1.13, 5.56, 41.0], [-1.75, 5.31, 39.73], [0.08, 4.04, 39.74], [-3.5, 2.74, 39.64], [0.97, 5.33, 38.15], [-0.83, 2.73, 38.15], [-3.53, 2.73, 36.58], [-1.73, 1.43, 36.58], [-1.73, 5.33, 36.58], [-0.83, 2.73, 35.02], [0.97, 5.33, 35.02], [-1.73, 5.33, 33.46], [0.07, 4.03, 33.46], [-3.53, 2.73, 33.46], [0.97, 5.33, 31.89], [-0.83, 2.73, 31.89], [-3.51, 2.75, 30.3], [-1.77, 1.41, 30.36], [-1.75, 5.32, 30.3], [-1.03, 2.42, 28.45], [0.76, 5.19, 29.03], [-1.92, 5.1, 26.44], [-0.14, 3.42, 26.66], [0.02, 7.69, 27.44], [1.09, 5.26, 26.25], [-2.84, 7.62, 43.85], [0.24, 0.36, 42.99], [-5.36, 3.98, 42.83], [1.84, 2.71, 42.82], [-4.33, 5.48, 41.5], [-2.46, 8.16, 41.0], [1.85, 2.71, 39.73], [-3.52, 6.64, 39.74], [-7.09, 5.34, 39.64], [-2.63, 7.93, 38.15], [-4.43, 5.33, 38.15], [0.07, 0.13, 36.58], [-5.32, 4.03, 36.58], [1.87, 2.73, 36.58], [-4.43, 5.33, 35.02], [-2.63, 7.93, 35.02], [1.87, 2.73, 33.46], [-3.53, 6.63, 33.46], [0.07, 0.13, 33.46], [-2.63, 7.93, 31.89], [-4.43, 5.33, 31.89], [0.08, 0.14, 30.35], [-5.29, 4.05, 30.29], [1.81, 2.7, 30.24], [-4.21, 5.5, 28.89], [-2.47, 8.02, 28.46], [1.92, 2.84, 27.12], [-3.56, 6.76, 26.77], [3.39, 5.14, 27.71], [-5.14, 5.15, 26.26]], "largest_force_eV_per_A": 0.014}, "notes_on_the_results": {"warnings": ["Na₃OCl's bare levels, and so the dipole, are those of its partly filled plane, and may be far from a real surface's. So may the line-up, where the crystals hardly bond.", "The joined cell has rearranged, moving an atom of Na in Na₃OCl by 3.2 Å, and another search could end elsewhere."]}, "run_times": ["structure search with the learned potential PET-MAD and D3 (159 atoms): 525 s on 16 vCPUs (AMD EPYC).", "r²SCAN+rVV10 potentials and edges of a bulk crystal in our DFT code, 2 runs (5 to 6 atoms): 4 s each on 16 vCPUs (AMD EPYC).", "HSE06 band edges of a bulk crystal in our DFT code, 2 runs (5 to 6 atoms): 6 to 7 s each on 16 vCPUs (AMD EPYC).", "r²SCAN+rVV10 relaxation of a slab in our DFT code, 3 runs (60 to 159 atoms): 28 to 549 s each on 16 vCPUs (AMD EPYC, Intel Xeon).", "r²SCAN+rVV10 single point of a slab in our DFT code, 3 runs (60 to 159 atoms): 31 to 214 s each on 16 vCPUs (AMD EPYC, Intel Xeon)."]}